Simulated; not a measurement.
{"material": "P-6m2 MoC(10-10) on Pnma LaYO₃(100)", "family": "metals on semiconductors and insulators", "design": {"substrate": "LaYO3", "film": "MoC", "fit": 1}, "method": "One abrupt interface between two stoichiometric slabs in vacuum, at 0 K, with the film strained to the substrate. Indices are on the axes of each space group's standard setting. Each crystal was relaxed beforehand in r²SCAN+rVV10 in VASP. The learned potential PET-MAD ranked its faces and endings, and with D3 chose the arrangement, and but for magnetic metals and some other magnets set the film's thinning and inner displacements and each slab's far face, which DFT holds as they are. r²SCAN+rVV10 in our DFT code (PAW, 480 eV, dipole correction) relaxed up to 6 Å on each side of the interface, and the same atoms of each slab alone, for up to three pairs of endings. The values are those of the pair with the highest work of separation less the cost of its two cuts, which is the potential's less what the bare slabs gain in DFT. Band edges are those of the unstrained bulk crystals in HSE06, plus any spin–orbit shift from r²SCAN in VASP, lined up by the atoms' potentials in each slab's middle, and followed to the interface along any field there.", "check_against_measurements": {"summary": "The barriers were compared with published measurements on 249 pairs, whatever face was measured and with a pair's two barriers related by its measured gap, and were 0.45 eV off for electrons and 0.53 for holes (root mean square), with the largest misses on wide gaps. Their differences between two substrates under one metal beat predicting none, though for electrons only narrowly without the gaps of over 5 eV, but those between two metals on one substrate didn't: they were 0.44 eV off against 0.38, though 70% of those measured at 0.2 eV or more had the right sign. The works were compared with those of 62 pairs, mostly from liquid drops on ceramics or glass and then raised by 28% (the median by which the solid metals' calculated surface energies exceed their liquids' measured surface tensions), and were 0.76 J/m² too high on average, most of all on nitrides, SiC and diamond, and their differences were worse than predicting none (1.04 against 0.54 J/m²). The dipole is unchecked. Where two metals' barriers were calculated to differ by 0.65 eV or more, the measured difference was typically a third of that, so a ranking of metals is the calculation's, and may not hold in real contacts. The 25 electron barriers that were calculated at 0.6 eV or less, with 1.5 eV or more for holes, were 0.5 eV too low on average. About a fifth of the library was added after this comparison: most of its magnets, ordered alloys and semimetals, every crystal of over 24 atoms, and those with Pr, Nd or a noble gas. Eleven electron barriers with those metals, seven of them Cr's, were then 0.77 eV off, or 0.43 without Cr on BN, which was 2.2 eV too low. Three more were stopped unfinished.", "properties": {"electron barrier": {"bar": "missed, with an error in a change of substrate of 0.63 eV, against a bar of 0.40 and 1.31 for predicting no change", "least_change_taken_as_resolved": "0.65 eV"}, "hole barrier": {"bar": "missed, with an error in a change of substrate of 0.80 eV, against a bar of 0.40 and 1.71 for predicting no change", "least_change_taken_as_resolved": "0.8 eV"}}, "failed": {"a barrier's change between two metals on one substrate": "an error of 0.44 eV, against a bar of 0.40 and 0.38 for predicting no change", "work of separation": "an error in a change of 1.04 J/m², against a bar of 0.45 and 0.54 for predicting no change"}}, "known_limit": "Against measurements of liquid metals on crystals with a gap, this method's works of separation did worse than predicting no change. They are those of ideal, clean faces, and can be many times the measured ones, above all on diamond, SiC and nitrides.", "warnings": ["Nothing tests how far the two crystals would react in time, or whether this interface could be grown. Other faces, endings or oxygen contents can give very different values."], "substrate": {"formula": "LaYO3", "space_group": "Pnma", "lattice_lengths_A": [6.075, 8.487, 5.868], "face": "(100)", "cells_in_the_ending": 1, "outer_planes_before_relaxing": "O₂, LaO at 0.8 Å, Y₂ at 1.2 Å, LaO at 1.5 Å", "on_the_relaxed_bare_face": "each element's outermost atom lies at a depth of 0.0 Å for O, 0.6 Å for La and 0.8 Å for Y", "hse06_gap_eV": 6.36, "r2scan_rvv10_gap_without_spin_orbit_coupling_eV": 4.99, "spin_orbit_coupling_included": true, "bare_ionisation_energy_eV": 6.52, "bare_electron_affinity_eV": 0.17}, "film": {"formula": "MoC", "space_group": "P-6m2", "lattice_lengths_A": [2.909, 2.909, 2.82], "face": "(10-10)", "cells_in_the_ending": 1, "outer_planes_before_relaxing": "C, Mo at 0.8 Å, C at 2.5 Å", "on_the_relaxed_bare_face": "each element's outermost atom lies at a depth of 0.0 Å for C and 0.6 Å for Mo", "note": "The lattice lengths are the unstrained crystal's, and the bare levels the strained film's.", "bare_work_function_eV": 5.35}, "fit": "6 cells of MoC(10-10) on 1 of LaYO₃(100), with [1-210] along [001], in 49.8 Å² and 120 atoms; the film is strained by +0.9% and +0.3% in the plane and −0.4% along its normal", "values": {"electron_barrier_eV": 2.93, "hole_barrier_eV": 3.43, "work_of_separation_J_per_m2": 1.83, "shortest_distance_across_A": 1.41, "interface_dipole_eV": 2.25}, "standard_errors": {}, "definitions": {"electron_barrier_eV": "The substrate's conduction edge less the Fermi level.", "hole_barrier_eV": "The Fermi level less the substrate's valence edge.", "work_of_separation_J_per_m2": "The energy to part the interface into two relaxed slabs, with the film still strained.", "shortest_distance_across_A": "The shortest distance between an atom of the substrate and one of the film.", "interface_dipole_eV": "How far joining raises the film's levels against the substrate's, from where a common vacuum level puts them."}, "search": ["the learned potential PET-MAD, with D3's dispersion, relaxed 32 placings, and has a work of separation of 1.87 J/m² for this one", "LaYO₃ ends, before relaxing and in one cell of its face, in O₂, LaO at 0.8 Å, Y₂ at 1.2 Å, LaO at 1.5 Å", "MoC ends, before relaxing and in one cell of its face, in C, Mo at 0.8 Å, C at 2.5 Å"], "other_endings": [], "bonding": "shortest distance across 1.41 Å (C–O, the film's atom first); contacts within 1.17 times their covalent radii and 0.7 Å of both atoms' shortest: C–O 4.0 per nm² at 1.41 Å, C–Y 4.0 per nm² at 2.62 Å, C–La 2.0 per nm² at 2.66 Å, Mo–La 2.0 per nm² at 3.78 Å", "structure": {"cell_A": [[5.868, 0.0, 0.0], [0.0, 8.487, 0.0], [0.0, 0.0, 43.2]], "symbols": "O O O La Y Y La O O O O O O La Y Y La O O O O O O La Y Y La O O O O O O La Y Y La O O O O O O La Y Y La O O O O O O La Y Y La O O O Mo C Mo C Mo C Mo C Mo C Mo C Mo C Mo C Mo C Mo C Mo C Mo C Mo C Mo C Mo C Mo C Mo C Mo C Mo C Mo C Mo C Mo C Mo C Mo C Mo C Mo C Mo C Mo C Mo C Mo C", "substrate_atoms": 60, "positions_from_the_learned_potential_A": [[5.12, 4.11, 7.05], [5.12, 0.13, 7.05], [2.28, 2.12, 7.52], [5.82, 6.36, 7.7], [3.1, 0.1, 7.91], [3.1, 4.14, 7.91], [0.06, 2.12, 8.01], [3.57, 6.36, 8.12], [1.27, 4.88, 9.08], [1.27, 7.86, 9.07], [4.01, 3.69, 9.78], [4.01, 0.55, 9.78], [0.77, 2.12, 10.46], [2.8, 6.37, 10.55], [0.03, 0.01, 10.87], [0.03, 4.23, 10.87], [3.02, 2.12, 11.23], [5.15, 6.37, 11.17], [1.81, 4.83, 12.07], [1.81, 7.9, 12.07], [4.74, 3.66, 12.75], [4.74, 0.59, 12.75], [2.17, 2.12, 13.57], [0.09, 6.37, 13.63], [2.93, 0.0, 13.93], [2.93, 4.24, 13.93], [5.77, 2.12, 14.23], [3.7, 6.37, 14.29], [1.13, 4.83, 15.11], [1.13, 7.9, 15.11], [4.06, 3.66, 15.79], [4.06, 0.59, 15.79], [0.76, 2.12, 16.6], [2.84, 6.37, 16.66], [0.0, 0.0, 16.97], [0.0, 4.24, 16.97], [3.03, 2.12, 17.27], [5.1, 6.37, 17.33], [1.81, 4.83, 18.14], [1.81, 7.9, 18.14], [4.74, 3.66, 18.83], [4.74, 0.59, 18.83], [2.18, 2.12, 19.66], [0.05, 6.36, 19.91], [2.92, 0.01, 19.94], [2.92, 4.23, 19.94], [5.76, 2.12, 20.31], [3.59, 6.36, 20.23], [1.2, 4.75, 21.24], [1.2, 7.98, 21.25], [4.06, 3.71, 21.86], [4.07, 0.54, 21.86], [0.63, 2.12, 22.57], [2.96, 6.36, 22.55], [5.81, 8.42, 23.08], [5.81, 4.3, 23.07], [2.84, 2.12, 23.1], [5.22, 6.36, 22.55], [2.05, 4.65, 24.01], [2.05, 8.08, 24.01], [0.65, 3.54, 36.15], [5.05, 4.95, 35.46], [5.05, 3.54, 33.74], [3.58, 4.95, 32.9], [0.65, 3.54, 31.23], [5.05, 4.95, 30.39], [5.05, 3.55, 28.73], [3.58, 4.96, 27.88], [3.62, 3.52, 26.24], [5.05, 4.96, 25.45], [3.58, 3.54, 36.15], [2.11, 4.95, 35.46], [2.11, 3.54, 33.74], [0.65, 4.95, 32.9], [3.58, 3.54, 31.23], [2.11, 4.95, 30.39], [2.11, 3.55, 28.73], [0.65, 4.96, 27.88], [0.63, 3.52, 26.25], [2.12, 4.92, 25.38], [0.65, 6.37, 36.15], [5.05, 7.78, 35.46], [5.05, 6.37, 33.74], [3.58, 7.78, 32.9], [0.65, 6.37, 31.23], [5.05, 7.78, 30.39], [5.05, 6.37, 28.71], [3.58, 7.77, 27.88], [3.63, 6.37, 26.2], [5.05, 7.77, 25.45], [3.58, 6.37, 36.15], [2.11, 7.78, 35.46], [2.11, 6.37, 33.74], [0.65, 7.78, 32.9], [3.58, 6.37, 31.23], [2.11, 7.78, 30.39], [2.12, 6.37, 28.7], [0.65, 7.77, 27.88], [0.6, 6.37, 26.19], [2.12, 7.82, 25.37], [0.65, 0.71, 36.15], [5.05, 2.12, 35.46], [5.05, 0.72, 33.74], [3.58, 2.13, 32.9], [0.65, 0.71, 31.23], [5.05, 2.12, 30.39], [5.05, 0.7, 28.74], [3.59, 2.12, 27.92], [3.62, 0.73, 26.24], [5.03, 2.12, 25.44], [3.58, 0.71, 36.15], [2.11, 2.12, 35.46], [2.11, 0.72, 33.74], [0.65, 2.13, 32.9], [3.58, 0.71, 31.23], [2.11, 2.12, 30.39], [2.11, 0.71, 28.73], [0.63, 2.12, 27.93], [0.63, 0.74, 26.25], [2.11, 2.12, 25.63]], "relaxed_positions_A": [[5.12, 4.11, 7.05], [5.12, 0.13, 7.05], [2.28, 2.12, 7.52], [5.82, 6.36, 7.7], [3.1, 0.1, 7.91], [3.1, 4.14, 7.91], [0.06, 2.12, 8.01], [3.57, 6.36, 8.12], [1.27, 4.88, 9.08], [1.27, 7.86, 9.07], [4.01, 3.69, 9.78], [4.01, 0.55, 9.78], [0.77, 2.12, 10.46], [2.8, 6.37, 10.55], [0.03, 0.01, 10.87], [0.03, 4.23, 10.87], [3.02, 2.12, 11.23], [5.15, 6.37, 11.17], [1.81, 4.83, 12.07], [1.81, 7.9, 12.07], [4.74, 3.66, 12.75], [4.74, 0.59, 12.75], [2.17, 2.12, 13.57], [0.09, 6.37, 13.63], [2.93, 0.0, 13.93], [2.93, 4.24, 13.93], [5.77, 2.12, 14.23], [3.7, 6.37, 14.29], [1.13, 4.83, 15.11], [1.13, 7.9, 15.11], [4.06, 3.66, 15.79], [4.06, 0.59, 15.79], [0.76, 2.12, 16.6], [2.84, 6.37, 16.66], [0.0, 0.0, 16.97], [0.0, 4.24, 16.97], [3.03, 2.12, 17.27], [5.1, 6.37, 17.33], [1.81, 4.83, 18.14], [1.81, 7.9, 18.14], [4.74, 3.66, 18.83], [4.74, 0.59, 18.83], [2.19, 2.12, 19.69], [0.04, 6.37, 19.89], [2.92, 0.01, 19.94], [2.92, 4.23, 19.94], [5.77, 2.12, 20.31], [3.59, 6.37, 20.22], [1.19, 4.75, 21.25], [1.19, 7.98, 21.25], [4.05, 3.73, 21.87], [4.05, 0.51, 21.87], [0.6, 2.12, 22.59], [2.92, 6.37, 22.53], [5.79, 8.42, 23.1], [5.79, 4.31, 23.1], [2.81, 2.12, 23.07], [5.2, 6.37, 22.61], [2.03, 4.68, 24.08], [2.03, 8.05, 24.08], [0.71, 3.54, 36.18], [5.11, 4.95, 35.49], [5.12, 3.54, 33.76], [3.65, 4.95, 32.93], [0.71, 3.54, 31.25], [5.12, 4.95, 30.42], [5.11, 3.54, 28.75], [3.64, 4.95, 27.91], [3.68, 3.52, 26.28], [5.13, 4.94, 25.55], [3.65, 3.54, 36.18], [2.18, 4.95, 35.49], [2.18, 3.54, 33.76], [0.71, 4.95, 32.93], [3.65, 3.54, 31.25], [2.18, 4.95, 30.42], [2.18, 3.54, 28.76], [0.73, 4.95, 27.92], [0.71, 3.51, 26.28], [2.18, 4.92, 25.46], [0.71, 6.37, 36.18], [5.11, 7.78, 35.49], [5.12, 6.37, 33.76], [3.65, 7.78, 32.93], [0.71, 6.37, 31.25], [5.12, 7.78, 30.42], [5.12, 6.37, 28.73], [3.64, 7.78, 27.91], [3.7, 6.37, 26.24], [5.13, 7.79, 25.55], [3.65, 6.37, 36.18], [2.18, 7.78, 35.49], [2.18, 6.37, 33.76], [0.71, 7.78, 32.93], [3.65, 6.37, 31.25], [2.18, 7.78, 30.42], [2.18, 6.37, 28.74], [0.73, 7.78, 27.92], [0.69, 6.37, 26.26], [2.18, 7.81, 25.46], [0.71, 0.71, 36.18], [5.11, 2.12, 35.49], [5.12, 0.71, 33.76], [3.65, 2.12, 32.93], [0.71, 0.71, 31.25], [5.12, 2.12, 30.42], [5.11, 0.71, 28.75], [3.65, 2.12, 27.94], [3.68, 0.72, 26.28], [5.09, 2.12, 25.51], [3.65, 0.71, 36.18], [2.18, 2.12, 35.49], [2.18, 0.71, 33.76], [0.71, 2.12, 32.93], [3.65, 0.71, 31.25], [2.18, 2.12, 30.42], [2.18, 0.71, 28.76], [0.7, 2.12, 27.94], [0.71, 0.74, 26.28], [2.18, 2.12, 25.65]], "largest_force_eV_per_A": 0.024}, "run_times": ["structure search with the learned potential PET-MAD and D3 (120 atoms): 167 s on 16 vCPUs (Intel Xeon).", "r²SCAN+rVV10 potentials and edges of a bulk crystal in our DFT code (20 atoms): 8 s on 16 vCPUs (AMD EPYC).", "HSE06 band edges of a bulk crystal in our DFT code (20 atoms): 29 s on 60 vCPUs (AMD EPYC).", "r²SCAN+rVV10 relaxation of a slab in our DFT code, 3 runs (60 to 120 atoms): 63 to 366 s each on 16 vCPUs (AMD EPYC).", "r²SCAN+rVV10 single point of a slab in our DFT code, 3 runs (60 to 120 atoms): 38 to 197 s each on 16 vCPUs (AMD EPYC)."]}